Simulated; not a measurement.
{"property": "nucleation of a metal on a surface: a small cluster, flat against heaped", "metal": "Ru", "atoms": 2, "substrate": "bare ZrN(100)", "series": ["Ru clusters on bare ZrN(100), by the number of atoms", "Clusters of 2 atoms on bare ZrN(100), by the metal", "Clusters of 2 Ru atoms, by the substrate"], "slab": "The slab was cut from the bulk crystal, with 4 atomic layers. The lowest 2 are held at the bulk's places. Its cell has 104 atoms. ", "method": "Plane-wave PAW DFT, with a dipole correction, a 3×3 k-mesh and 0.15 eV of Gaussian smearing, from which the energies are extrapolated to none. r²SCAN+rVV10 (cutoff 510 eV) chose the structures. RPBE (510 eV) and PBEsol (510 eV) relaxed those again wherever they give a value, with no wider search. All are on r²SCAN+rVV10's lattice. In the DFT code each final energy had a search for lower electronic states with collinear spins, which doesn't try every magnetic order. There is no spin–orbit, zero-point or thermal term, and no vibrations were calculated. The free atom is in each method's lowest state, which needn't be the real atom's.", "search": "The learned potentials PET-MAD-S v1.6.0 and PET-OMat-S v1.0.0 (with D3) and a third one relaxed 350 random, grown and altered starts, and any that split or came within 4.3 Å of its periodic image was dropped. r²SCAN+rVV10 at 450 eV on a 2×2 k-mesh shifted off Γ began to relax 11 of their low structures, and went on with 6, of which 2 had the full settings. A potential also chose some of the relaxations' steps, but every structure here ends on DFT's own forces (at most 0.06 eV/Å, or 0.08 in the other relaxed methods).", "definitions": "A cluster is heaped if an atom sits on top of others, or stands over 1.2 Å above one and clearly further from the slab, so an upright one counts. Any other is called flat, and can be tilted, puckered or even three-dimensional. Either may be a saddle. One under which a bond of the slab has parted counts apart, as reacted. Reactions, alloying and defects weren't searched for. But for their difference, the energies are of the lower of flat and heaped, and a positive binding is a gain.", "known_errors": "This method missed our own marks against measurements. In r²SCAN+rVV10, dimers' binding on metals had a median error of 47% (0.09 eV; always guessing the measured median gives 34%), too strong in 6 of 14, with the right sign in 10 of 11 changes over 0.1 eV. Lone atoms' binding, nearly all on metals, had a median error of 26% (0.53 eV; always guessing the measured median gives 15%), too strong in 21 of 26, with the right sign in 48 of 62 changes over 0.1 eV. Whether the flat cluster of six is the lower gave the observed wetting in 50 of 59 pairs, and wrongly said 'wets' in 9 and 'does not wet' in 0, while guessing that metals alone are wetted gets 50. No nitride, silica or passivated face was among these. A search of twice the effort from another seed, on 25 random pairs of this sort, ended over 0.1 eV lower for 8 of 129 structures and as much higher for 1 (by at most 1.2 eV, or 11% of that one's binding against free atoms). It found 6 forms that the first hadn't, and missed 3. With a denser mesh (and a metal one layer thicker) or a wider sheet, the binding per atom of 12 clusters of four against free atoms moved by at most 0.09 eV (2%). Heaped less flat moved by at most 0.11 eV (10% of its mean size), but for one case whose new search missed the lowest heap, by 2.0 eV.", "doubts": ["Some of these results are doubtful; see the notes after them."], "energies_eV": {"heaped less flat, for the whole cluster (positive if flat is lower)": {"r²SCAN+rVV10": 2.1, "RPBE": 1.68, "PBEsol": 2.5}, "binding per atom, against lone adatoms": {"r²SCAN+rVV10": 0.32, "RPBE": 0.26, "PBEsol": 0.36}, "binding of the last atom, against a lone adatom": {"r²SCAN+rVV10": 0.64, "RPBE": 0.53, "PBEsol": 0.71}, "energy per atom over the bulk metal": {"r²SCAN+rVV10": 1.81, "RPBE": 1.73, "PBEsol": 2.04}, "binding per atom, against free atoms": {"r²SCAN+rVV10": 4.86, "RPBE": 4.24, "PBEsol": 5.72}}, "agreement_on_the_sign": {"heaped less flat, for the whole cluster (positive if flat is lower)": "all 3 methods agree", "binding per atom, against lone adatoms": "all 3 methods agree"}, "structures_in_r²SCAN+rVV10": {"surface_cell_ang": [[11.67, 0.0], [0.0, 11.67]], "flat": {"shape": "a line", "raised_atoms": 0, "distances_between_neighbours_ang": [2.78], "each_atom's_nearest_in_the_slab_ang": ["N 1.94", "N 1.94"], "heights_over_the_clean_slab's_highest_atom_but_H_ang": [1.67, 1.67], "largest_move_of_a_slab_atom_but_H_ang": 0.25, "bader_charge_e": -1.38, "atoms'_Hirshfeld_moments_muB": [0.2, 0.2], "moment_of_the_cell_muB": 0.6, "work_function_eV": 3.01, "binding_within_the_cluster_lifted_off_and_frozen_eV": 1.69, "binding_of_that_frozen_cluster_to_the_slab_eV": 8.03, "distance_to_its_periodic_image_ang": 9.5, "atoms_from_its_middle_ang": ["Ru 1.16 -0.77 0.00", "Ru -1.16 0.77 0.00"], "nearest_slab_atoms_ang": ["N 1.35 -0.90 -1.92", "N -1.36 0.90 -1.92", "Zr 0.91 1.37 -1.64", "Zr -0.92 -1.37 -1.64", "Zr 3.59 -0.45 -1.69", "Zr 1.80 -3.14 -1.69", "Zr -3.59 0.45 -1.69", "Zr -1.80 3.14 -1.69"]}, "heaped": {"shape": "a line", "raised_atoms": 1, "distances_between_neighbours_ang": [2.23], "each_atom's_nearest_in_the_slab_ang": ["N 4.23", "N 2.00"], "heights_over_the_clean_slab's_highest_atom_but_H_ang": [3.94, 1.71], "largest_move_of_a_slab_atom_but_H_ang": 0.29, "bader_charge_e": -1.0, "atoms'_Hirshfeld_moments_muB": [2.6, 0.1], "moment_of_the_cell_muB": 2.3, "work_function_eV": 3.16, "binding_within_the_cluster_lifted_off_and_frozen_eV": 2.83, "binding_of_that_frozen_cluster_to_the_slab_eV": 4.78, "distance_to_its_periodic_image_ang": 11.7, "atoms_from_its_middle_ang": ["Ru 0.07 0.05 1.11", "Ru -0.07 -0.05 -1.11"], "nearest_slab_atoms_ang": ["N -0.10 -0.06 -3.11", "Zr 2.14 0.39 -2.83", "Zr -0.54 2.17 -2.83", "Zr 0.35 -2.29 -2.83", "Zr -2.33 -0.51 -2.83"]}}, "lone_adatom": {"binding_against_the_free_atom_eV": {"r²SCAN+rVV10": 4.54, "RPBE": 3.98, "PBEsol": 5.37}, "in_r²SCAN+rVV10": {"each_atom's_nearest_in_the_slab_ang": ["N 1.93"], "heights_over_the_clean_slab's_highest_atom_but_H_ang": [1.65], "largest_move_of_a_slab_atom_but_H_ang": 0.29, "bader_charge_e": -0.79, "atoms'_Hirshfeld_moments_muB": [0.0], "moment_of_the_cell_muB": 0.0, "work_function_eV": 2.52}}, "free_atom's_unpaired_electrons": {"r²SCAN+rVV10": 4.0, "RPBE": 4.0, "PBEsol": 4.0}, "bulk_metal_cohesive_energy_eV": {"r²SCAN+rVV10": 6.67, "RPBE": 5.98, "PBEsol": 7.77}, "clean_slab_in_r²SCAN+rVV10": {"work_function_eV": 2.29}, "notes_on_the_results": {"doubts": ["The program questioned the state or energy of the heaped cluster in r²SCAN+rVV10 (density_in_vacuum) and the heaped cluster in RPBE (density_in_vacuum)."]}, "run_times": ["relaxations with a learned potential, and not DFT, 4 runs (105 to 106 atoms): 1 to 9 s each on one shared H100.", "search for a cluster's structures on the learned potential PET-MAD-S v1.6.0, 2 runs (105 to 106 atoms): 262 to 576 s each on 8 vCPUs (AMD EPYC).", "search for a cluster's structures on the learned potential PET-OMat-S v1.0.0, 2 runs (105 to 106 atoms): 190 to 653 s each on 8 vCPUs (AMD EPYC).", "r²SCAN+rVV10 points of a first look at a cluster, in the DFT code, 3 runs (105 to 106 atoms): 143 to 236 s each on 16 vCPUs (AMD EPYC, Intel Xeon).", "r²SCAN+rVV10 points of a first look at a cluster (first steps chosen on PET-MAD-S v1.6.0, corrected to them), in the DFT code, 5 runs (105 to 106 atoms): 170 to 466 s each on 16 vCPUs (AMD EPYC, Intel Xeon).", "r²SCAN+rVV10 points of a first look at a cluster (first steps chosen on PET-OMat-S v1.0.0, corrected to them), in the DFT code, 5 runs (106 atoms): 218 to 709 s each on 16 vCPUs (AMD EPYC, Intel Xeon).", "r²SCAN+rVV10 points that relax a cluster (first steps chosen on PET-MAD-S v1.6.0, corrected to them), in the DFT code (106 atoms): 242 s on 8 vCPUs (AMD EPYC).", "r²SCAN+rVV10 points that relax a cluster (first steps chosen on PET-MAD-S v1.6.0, corrected to them), in the DFT code (106 atoms): 537 s on 16 vCPUs (AMD EPYC).", "r²SCAN+rVV10 points that relax a cluster (first steps chosen on PET-OMat-S v1.0.0, corrected to them), in the DFT code, 3 runs (106 atoms): 538 to 1,515 s each on 16 vCPUs (AMD EPYC, Intel Xeon).", "r²SCAN+rVV10 points that relax a cluster, with the search for lower states (first steps chosen on PET-MAD-S v1.6.0, corrected to them), in the DFT code, 2 runs (105 to 106 atoms): 1,199 to 5,179 s each on 32 vCPUs (Intel Xeon).", "r²SCAN+rVV10 points that relax a cluster, with the search for lower states, in the DFT code (106 atoms): 706 s on 32 vCPUs (AMD EPYC).", "RPBE points that relax a cluster, with the search for lower states (first steps chosen on PET-MAD-S v1.6.0, corrected to them), in the DFT code, 2 runs (105 to 106 atoms): 328 to 359 s each on 32 vCPUs (AMD EPYC).", "PBEsol points that relax a cluster, with the search for lower states (first steps chosen on PET-MAD-S v1.6.0, corrected to them), in the DFT code, 2 runs (105 to 106 atoms): 393 to 421 s each on 32 vCPUs (AMD EPYC).", "r²SCAN+rVV10 single points of a cluster lifted off its slab, with the search for lower states, in the DFT code, 2 runs (2 atoms): 180 to 251 s each on 8 vCPUs (AMD EPYC, Intel Xeon).", "RPBE points that relax a cluster, with the search for lower states, in the DFT code (106 atoms): 491 s on 32 vCPUs (AMD EPYC).", "PBEsol points that relax a cluster, with the search for lower states, in the DFT code (106 atoms): 354 s on 32 vCPUs (AMD EPYC).", "r²SCAN+rVV10 relaxation of a clean slab (104 atoms): 687 s on 16 vCPUs (AMD EPYC).", "test of whether clusters break a slab's bonds, on the learned potential PET-MAD-S v1.6.0 (108 atoms): 213 s on 4 vCPUs (AMD EPYC).", "test of whether clusters break a slab's bonds, on the learned potential PET-OMat-S v1.0.0 (108 atoms): 144 s on 4 vCPUs (AMD EPYC).", "drawing of a cluster's random starts, 14 runs (105 to 110 atoms): 2 to 3 s each on 4 vCPUs (AMD EPYC).", "RPBE relaxation of a clean slab, 2 runs (104 atoms): 42 to 784 s each on 16 vCPUs (AMD EPYC).", "PBEsol relaxation of a clean slab, 2 runs (104 atoms): 45 to 915 s each on 16 vCPUs (AMD EPYC).", "r²SCAN+rVV10 single point of a clean slab, with the search for lower states, in the DFT code (104 atoms): 641 s on 16 vCPUs (AMD EPYC).", "r²SCAN+rVV10 states of a free atom in the DFT code (1 atoms): 43 s on 8 vCPUs (AMD EPYC).", "r²SCAN+rVV10 relaxation of a bulk metal in the DFT code (2 atoms): 17 s on 8 vCPUs (AMD EPYC).", "RPBE single point of a clean slab, with the search for lower states, in the DFT code (104 atoms): 380 s on 16 vCPUs (AMD EPYC).", "RPBE states of a free atom in the DFT code (1 atoms): 18 s on 8 vCPUs (AMD EPYC).", "RPBE relaxation of a bulk metal in the DFT code (2 atoms): 10 s on 8 vCPUs (AMD EPYC).", "PBEsol single point of a clean slab, with the search for lower states, in the DFT code (104 atoms): 379 s on 16 vCPUs (AMD EPYC).", "PBEsol states of a free atom in the DFT code (1 atoms): 14 s on 8 vCPUs (AMD EPYC).", "PBEsol relaxation of a bulk metal in the DFT code (2 atoms): 10 s on 8 vCPUs (AMD EPYC)."]}